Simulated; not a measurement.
{"series": "Adsorption of the methylsilanes on fluorinated rutile SnO₂(110), with 4.7 terminal F and 4.7 bridging F per nm²", "what_changes": "the number of methyl groups", "about": "These values are gathered from the members' own records, and the series may have further members that aren't given here. A pair of members is compared in the methods that have both. The methods disagree on it if two put it in opposite orders, each by more than any stated margin, and it's otherwise too close to tell if one is within that margin. Signs are counted likewise. A percentage is null where the mean size is within the margin. Agreement between methods doesn't show that they're right.", "quantities": [{"quantity": "adsorption energy, in eV", "methods_and_checks": ["Plane-wave PAW DFT, with one adsorbate in a periodic slab's cell. A learned potential proposed the poses, r²SCAN+rVV10 relaxed the best, and the other functionals took its lowest structure, which they relaxed again on metals and left as it was elsewhere, so another form may be lower in them. Each value is for the lowest structure found in which the adsorbate stays whole, counted from the clean slab and the free adsorbate, and is negative for binding. A member that reacted in every start, or in effect in its lowest structure, is missing. Reactions weren't searched for and no barrier was calculated, so a member with no remark on a lower product may be only metastable too. Members can also differ in their cell, as each one's coverage shows, and unlike surfaces in their slab's thickness and in how fully they're ended."], "members": [{"member": "SiH4", "note": "0.8 per nm²; no bond to the surface; the search also met a lower product of a reaction, at -1.65 eV in r²SCAN+rVV10; that product may have a partly filled band, so its energy may depend more than usual on the coverage; its class is unchecked against measurements; its own record has a doubt", "r²SCAN+rVV10": -0.22, "rev-vdW-DF2": -0.19, "RPBE-D3": -0.18, "HSE06-D3": -0.26, "ωB97M-V": -0.23}, {"member": "SiHMe3", "note": "0.8 per nm²; H partly bonded to the surface's Sn at 2.06 Å; the search also met a lower product of a reaction, at -2.66 eV in r²SCAN+rVV10; that product may have a partly filled band, so its energy may depend more than usual on the coverage; its class is unchecked against measurements; its own record has a doubt", "r²SCAN+rVV10": -0.53, "rev-vdW-DF2": -0.44, "RPBE-D3": -0.34, "HSE06-D3": -0.57, "ωB97M-V": -0.48}, {"member": "SiMe4", "note": "0.8 per nm²; no bond to the surface; the search also met a lower product of a reaction, at -2.20 eV in r²SCAN+rVV10; that product may have a partly filled band, so its energy may depend more than usual on the coverage; its class is unchecked against measurements; its own record has a doubt", "r²SCAN+rVV10": -0.51, "rev-vdW-DF2": -0.5, "RPBE-D3": -0.49, "HSE06-D3": -0.49}], "agreement": {"margin": 0.05, "all methods": {"on_each_member's_sign": {"agree": 3, "disagree": 0}, "on_each_pair's_order": {"agree": 2, "disagree": 1}}, "rev-vdW-DF2 against r²SCAN+rVV10": {"on_each_member's_sign": {"agree": 3, "disagree": 0}, "on_each_pair's_order": {"agree": 2, "disagree": 0, "too_close_to_tell": 1}, "mean_difference": 0.0433, "mean_absolute_difference_as_percent_of_the_mean_size": 10.3, "mean_absolute_difference_in_changes_between_members_as_percent_of_their_mean_size": 25.8}, "RPBE-D3 against r²SCAN+rVV10": {"on_each_member's_sign": {"agree": 3, "disagree": 0}, "on_each_pair's_order": {"agree": 2, "disagree": 0, "too_close_to_tell": 1}, "mean_difference": 0.0833, "mean_absolute_difference_as_percent_of_the_mean_size": 19.8, "mean_absolute_difference_in_changes_between_members_as_percent_of_their_mean_size": 54.8}, "HSE06-D3 against r²SCAN+rVV10": {"on_each_member's_sign": {"agree": 3, "disagree": 0}, "on_each_pair's_order": {"agree": 2, "disagree": 0, "too_close_to_tell": 1}, "mean_difference": -0.02, "mean_absolute_difference_as_percent_of_the_mean_size": 7.9, "mean_absolute_difference_in_changes_between_members_as_percent_of_their_mean_size": 19.4}, "ωB97M-V against r²SCAN+rVV10": {"on_each_member's_sign": {"agree": 2, "disagree": 0}, "on_each_pair's_order": {"agree": 1, "disagree": 0}, "mean_difference": 0.02, "mean_absolute_difference_as_percent_of_the_mean_size": 8.0, "mean_absolute_difference_in_changes_between_members_as_percent_of_their_mean_size": 19.4}}}]}